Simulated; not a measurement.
{"formula": "K2LiTiP2", "space_group": "Ibam", "property": "band gap", "method": {"name": "HSE06, without phonons or spin–orbit coupling", "program": "dft", "known_error": "In our tests on 44 magnetic insulators of 3d metals, HSE06 missed the measured gap, mostly an edge of absorption, by 0.7 eV on average, and was usually too wide."}, "notes": ["Whether the gap is direct is judged in the zone of the magnetic cell, which is twice as large as the crystal's primitive cell and folds its bands.", "HSE06 can hold up moments and open a false gap in a compound that is really a metal, as many with one d electron or a mixed valence are.", "The remaining notes are on the crystal's structure and ground state.", "r²SCAN can choose the wrong magnetic order, or give one to a crystal that really has none."], "caution": "The crystal's structure or ground state is in some doubt; see the notes after the results.", "structure": {"cell": {"a": 6.291, "b": 14.675, "c": 6.199}, "sites": [["K", "8j", 0.2173, 0.1772, 0], ["Li", "4a", 0, 0, 0.25], ["Ti", "4b", 0.5, 0, 0.25], ["P", "8j", 0.2248, 0.4117, 0]], "relaxed_in": "r²SCAN", "starting_structure": "a guess, made by putting other elements into another crystal's structure, and relaxing or resizing it with learned potentials"}, "values": {"band_gap_eV": 1.56, "gap_type": "indirect", "least_direct_gap_eV": 1.66, "sizes_of_the_largest_moments_within_atomic_spheres_μB": {"Ti": 0.79}}, "ground_state": {"method": "r²SCAN", "program": "dft", "energy_above_hull_meV_per_atom": 0, "band_gap_eV": 0.69, "magnetic_order": "antiferromagnetic", "kind_of_order_is_decided_in_this_method": false}, "notes_on_the_results": {"notes": ["The remaining notes are on the crystal's structure and ground state.", "The magnetic order is undecided, since the lowest states are too close to rank with confidence."]}, "run_times": {"this_property": ["HSE06 single point with band energies (24 atoms, 16 k-points, bands at 6 k-points, spin-polarised): 34 s on 16 vCPUs (AMD EPYC)."]}}